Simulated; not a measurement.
{"property": "local vibrational modes of a defect", "host": "β-Si₃N₄", "formula": "Si3N4", "defect": "an interstitial C", "symbol": "C_i", "charge": "+2", "space_group_of_the_host": "P6_3/m", "series": ["Local modes of an interstitial atom in β-Si₃N₄", "Local modes of C_i in β-Si₃N₄, by charge", "Local modes of C_i(+2) across hosts"], "method": "Every value is calculated by DFT, and not measured, in the plane-wave PAW program VASP 6.6.1, and is in the meta-GGA r²SCAN unless it's under another method's name. The cell has 84 sites, on the lattice of r²SCAN in our DFT code, with one mean-value k-point, a cutoff of 500 eV and the PAW files C_GW_new, N_GW_new and Si. Its charge has a uniform background, and its forces no correction for that. Each run began with a rough one in PBEsol, from neutral atoms, whose mismatch in charge can set off a BRMIX warning there. The form and spin that it starts from were the lowest at this charge in HSE06, in a search of many sites, shapes and spins in our DFT code, in which this charge is stable for some Fermi levels. That leaves out states whose carrier spreads into the host's bands. Such a search misses a lower form in about 4% of cases. r²SCAN relaxed that start, and moved the light atom (C#1) by ±0.02 Å along three axes. The other force constants began as the perfect supercell's in r²SCAN, with guessed springs for new bonds. Those that a local mode needs were then calculated, by further moves along it, until at least 95% of it lay along calculated moves. That analysis is by our own code. To compare methods, the screened hybrid HSE06 and the GGAs PBEsol and RPBE were each set to relax the defect in that cell, and to move it there along the highest of those modes, up to three (only the highest of a degenerate set), allowing for a small change in their shape. All keep that one lattice. Each method's own would change its values. There is no dispersion term, spin–orbit coupling, temperature or zero-point expansion of the lattice.", "lab_check": "For modes of heavier atoms, r²SCAN passed a check against 45 measured lines in semiconductors, with none in an oxide. It found no mode for one. Its harmonic values of the rest were 2.0% off on average and 9% at worst, and its changes between defects in one host were 8% off, with the right sign in 269 of the 270 that were over 3%. HSE06 was about 2% off, and PBEsol and RPBE 3 to 4% too low. Over both H and heavier atoms, 45 isotope shifts were 4.6% off. Most of the measured lines were read in abstracts, reviews and tables, and no mode in a gap of the host's bands was among them.", "known_error": "In 95 defects in oxides, nitrides and other crystals with wide gaps, a cell of about twice this size changed local modes by 0.5% on average and 2.6% at most, but for one that relaxed otherwise. A 2×2×2 k-mesh changed those of about 120 defects by 0.2% on average and 3% at most. Harder PAW files at 950 eV changed 115 defects' modes by 0.5% on average and 7% at most. Moving every atom changed three defects' by at most 0.2%. A mode near a band's edge can count as local in one cell and not in another, and one can be missed if it's weakly localised, above all in a gap, or if it lies mostly on a displaced neighbour. Under 1,000 cm⁻¹ HSE06's values, which come from its forces, are now and then rough. ", "definitions": "A local mode here lies outside the perfect crystal's phonon bands (over 1% above their top, or in a gap and 2.5% clear of them), and has at least 30% of its kinetic energy on the light atoms and their neighbours. The defect's other atoms may have modes of their own, which are given apart, and only where they were calculated and lie over 2% above the bands. The point group is that of the atoms within about 3 Å of the defect, to 0.05 Å. Modes that it makes degenerate are given as one, at their mean, since the cell's shape and its k-points can split them, and can lower the point group too. Wavenumbers are harmonic unless they're called anharmonic, and are for each element's commonest isotope. Whether a mode shows in infrared absorption or Raman scattering isn't calculated. A light atom's force constants and own wavenumbers are with every other atom held, along its three principal axes, and aren't lines of a spectrum. Its quartiles are those of the wavenumbers among which its kinetic energy along that axis is shared once all atoms move. Inside the host's bands these are rough, since they rest mostly on the perfect crystal's force constants, and are no sharp lines. A small v is a vacancy.", "notes": ["In the search r²SCAN preferred a somewhat different structure, so in r²SCAN this one may be metastable."], "structure_in_r²SCAN": {"shape": "One C lies between the sites, with 2 N at 1.39 Å and 2 Si at 2.03 to 2.05 Å.", "point_group": "Cs", "atoms_Å": {"C#1": "0.000 0.000 0.000", "N#2": "0.306 0.520 1.254", "N#3": "0.300 0.510 -1.262", "Si#4": "-1.454 -0.324 1.383", "Si#5": "-1.450 -0.325 -1.407", "Si#6": "0.497 2.334 -1.453"}, "largest_force_left_eV/Å": 0.006}, "electrons_in_r²SCAN": {"net_spin_μB": 0, "least_gap_within_one_spin_at_the_k_point_eV": 2.36, "energies_of_other_net_spins_above_it_unrelaxed_eV": {"2 μB": 1.6}}, "top_of_the_host's_phonon_bands_in_r²SCAN": "1121 cm⁻¹, from the force constants of a perfect cell of 168 sites. Those lack the long-range field of the longest longitudinal optical waves, which may lie higher, or in a gap. Without that field a gap among the optical bands can also close, and a mode in it then isn't listed.", "local_modes": [{"r²SCAN_wavenumber_cm⁻¹": 1260, "degeneracy": 1, "lies": "12% above the host's phonon bands", "motion": "C#1 moves to and fro between N#2 and N#3, lengthening one distance as it shortens the other: an asymmetric stretch.", "shares_of_its_kinetic_energy": {"C#1": 0.56, "N#2": 0.19, "N#3": 0.17}, "moves_for_a_longest_of_1": {"C#1": "-0.02 -0.02 -1.00", "N#2": "0.13 0.29 0.44", "N#3": "-0.11 -0.27 0.42", "Si#4": "-0.05 -0.04 -0.01", "Si#5": "0.05 0.04 -0.01"}, "changes_of_bonds_with_those_moves": {"C#1–N#2": 1.45, "C#1–N#3": -1.4, "C#1–Si#4": 0.7, "C#1–Si#5": -0.74}, "direction_of_C#1's_move": "1° from the c axis", "isotopes_in_r²SCAN": [{"change": "¹³C in place of ¹²C at C#1", "wavenumber_cm⁻¹": 1233, "shift_cm⁻¹": -27.0}], "by_method_cm⁻¹": {"r²SCAN": 1260, "HSE06": 1320, "PBEsol": 1255, "RPBE": 1234}, "methods'_range_as_%_of_their_mean": 6.8}, {"r²SCAN_wavenumber_cm⁻¹": 761, "degeneracy": 1, "lies": "in the gap between the host's phonon bands, from 735 to 854 cm⁻¹, but so near them that the longest longitudinal optical waves, which the cell lacks, may reach it", "shares_of_its_kinetic_energy": {"N#3": 0.27, "N#2": 0.25, "C#1": 0.12, "Si#6": 0.06}, "moves_for_a_longest_of_1": {"C#1": "0.60 0.39 0.00", "N#2": "-0.10 -0.16 0.96", "N#3": "-0.12 -0.19 -0.98", "Si#4": "-0.07 -0.04 0.05", "Si#5": "-0.07 -0.01 -0.04", "Si#6": "0.08 0.02 0.33"}, "changes_of_bonds_with_those_moves": {"C#1–N#2": 0.5, "C#1–N#3": 0.52, "C#1–Si#4": 0.58, "C#1–Si#5": 0.57}, "isotopes_in_r²SCAN": [{"change": "¹³C in place of ¹²C at C#1", "wavenumber_cm⁻¹": 758, "shift_cm⁻¹": -3.3}], "by_method_cm⁻¹": {"r²SCAN": 761, "HSE06": 772, "PBEsol": 739, "RPBE": 740}, "methods'_range_as_%_of_their_mean": 4.4}], "light_atoms_in_r²SCAN": [{"atom": "C#1", "neighbours_Å": {"N#2": 1.391, "N#3": 1.394, "Si#4": 2.032, "Si#5": 2.046}, "principal_axes": [{"axis": "0.01 0.01 1.00", "force_constant_eV/Å²": 42.9, "own_wavenumber_cm⁻¹": 986, "quartiles_cm⁻¹": [340, 1260, 1260]}, {"axis": "0.74 0.68 -0.02", "force_constant_eV/Å²": 35.2, "own_wavenumber_cm⁻¹": 893, "quartiles_cm⁻¹": [640, 760, 1130]}, {"axis": "-0.68 0.74 0.00", "force_constant_eV/Å²": 12.6, "own_wavenumber_cm⁻¹": 535, "quartiles_cm⁻¹": [370, 460, 660]}]}], "bonds_by_method_Å": {"mean from C#1 to N#2 and N#3": {"r²SCAN": 1.393, "HSE06": 1.382, "PBEsol": 1.398, "RPBE": 1.405}}, "host_crystal": {"primitive_cell_Å": ["0.0000 0.0000 -2.9061", "3.8027 -6.5865 0.0000", "-7.6055 0.0000 0.0000"], "supercell_matrices": {"84 sites": [[2, 1, 0], [2, -1, -1], [-2, 0, -1]]}}, "run_times": ["r²SCAN relaxation, force constants and local modes, in VASP, in the small cell (85 atoms): 2,513 s on 16 vCPUs (AMD EPYC).", "HSE06 relaxation and displacements, in VASP, in the small cell (85 atoms): 1,381 s on 16 vCPUs (AMD EPYC).", "PBEsol relaxation and displacements, in VASP, in the small cell (85 atoms): 185 s on 16 vCPUs (AMD EPYC).", "RPBE relaxation and displacements, in VASP, in the small cell (85 atoms): 252 s on 16 vCPUs (Intel Xeon).", "r²SCAN single point at another spin, in VASP, in the small cell (85 atoms): 88 s on 16 vCPUs (AMD EPYC)."]}